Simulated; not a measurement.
{"material": "P-3m1 HfSe₂(0001) on P6₃mc CdS(11-20)", "family": "junctions of semiconductors and insulators", "design": {"substrate": "CdS", "film": "HfSe2", "fit": 1}, "method": "One abrupt interface between two stoichiometric slabs in vacuum, at 0 K, with the film strained to the substrate. Indices are on the axes of each space group's standard setting. Each crystal was relaxed beforehand in r²SCAN+rVV10 in VASP. The learned potential PET-MAD ranked its faces and endings, and with D3 chose the arrangement, and but for magnetic metals and some other magnets set the film's thinning and inner displacements and each slab's far face, which DFT holds as they are. r²SCAN+rVV10 in our DFT code (PAW, 480 eV, dipole correction) relaxed up to 6 Å on each side of the interface, and the same atoms of each slab alone, for up to three pairs of endings. The values are those of the pair with the highest work of separation less the cost of its two cuts, which is the potential's less what the bare slabs gain in DFT. Band edges are those of the unstrained bulk crystals in HSE06, plus any spin–orbit shift from r²SCAN in VASP, lined up by the atoms' potentials in each slab's middle, and followed to the interface along any field there.", "check_against_measurements": {"summary": "The valence offsets were compared with published measurements on 103 pairs, whatever face was measured, and the conduction offsets on 40, many of them derived from measured gaps. They were 0.91 and 0.93 eV off (root mean square). Half of the valence offsets were within 0.38 eV, but 19 missed by over 1 eV, and the worst by 3.9 eV. Sorted afterwards, those with a face that is said to be made neutral by a partly filled plane, or with a warning of a field, did no better than predicting no change, and those with a gap of over 6 eV were about 1.2 eV off. The work and the dipole are unchecked. About a fifth of the library was added after this comparison: most of its magnets, ordered alloys and semimetals, every crystal of over 24 atoms, and those with Pr, Nd or a noble gas.", "properties": {"valence offset": {"bar": "missed, with a mean error in a change of 0.92 eV, against a bar of 0.35 and 1.76 for predicting no change", "least_change_taken_as_resolved": "0.95 eV"}, "conduction offset": {"bar": "missed, with a mean error in a change of 0.70 eV, against a bar of 0.35 and 1.42 for predicting no change", "least_change_taken_as_resolved": "0.95 eV"}}}, "warnings": ["Nothing tests how far the two crystals would react in time, or whether this interface could be grown. Other faces, endings or oxygen contents can give very different values."], "substrate": {"formula": "CdS", "space_group": "P6_3mc", "lattice_lengths_A": [4.149, 4.149, 6.761], "face": "(11-20)", "cells_in_the_ending": 1, "outer_planes_before_relaxing": "Cd₂S₂, Cd₂S₂ at 2.1 Å", "on_the_relaxed_bare_face": "each element's outermost atom lies at a depth of 0.0 Å for S and 0.6 Å for Cd", "hse06_gap_eV": 2.19, "r2scan_rvv10_gap_without_spin_orbit_coupling_eV": 1.59, "spin_orbit_coupling_included": true, "bare_ionisation_energy_eV": 6.67, "bare_electron_affinity_eV": 4.48}, "film": {"formula": "HfSe2", "space_group": "P-3m1", "lattice_lengths_A": [3.755, 3.755, 6.19], "face": "(0001)", "cells_in_the_ending": 1, "outer_planes_before_relaxing": "Se, Hf at 1.6 Å", "on_the_relaxed_bare_face": "each element's outermost atom lies at a depth of 0.0 Å for Se and 1.6 Å for Hf", "note": "The lattice lengths are the unstrained crystal's, and the bare levels the strained film's.", "hse06_gap_eV": 1.0, "r2scan_rvv10_gap_without_spin_orbit_coupling_eV": 0.78, "spin_orbit_coupling_included": true, "bare_ionisation_energy_eV": 5.86, "bare_electron_affinity_eV": 4.86}, "fit": "4 cells of HfSe₂(0001) on 1 of CdS(11-20), with [1-100] along [0001], in 48.6 Å² and 84 atoms; the film is strained by +4.0% and −4.3% in the plane and +0.5% along its normal", "values": {"valence_offset_eV": 0.55, "conduction_offset_eV": -0.64, "work_of_separation_J_per_m2": 0.25, "shortest_distance_across_A": 3.44, "interface_dipole_eV": -0.26, "alignment": "straddling (type I), with the lower conduction edge in HfSe₂ and the higher valence edge in HfSe₂"}, "standard_errors": {}, "definitions": {"valence_offset_eV": "The film's valence edge less the substrate's.", "conduction_offset_eV": "The film's conduction edge less the substrate's.", "work_of_separation_J_per_m2": "The energy to part the interface into two relaxed slabs, with the film still strained.", "shortest_distance_across_A": "The shortest distance between an atom of the substrate and one of the film.", "interface_dipole_eV": "How far joining raises the film's levels against the substrate's, from where a common vacuum level puts them."}, "search": ["the learned potential PET-MAD, with D3's dispersion, relaxed 32 placings, and has a work of separation of 0.25 J/m² for this one", "CdS ends, before relaxing and in one cell of its face, in Cd₂S₂, Cd₂S₂ at 2.1 Å", "HfSe₂ ends, before relaxing and in one cell of its face, in Se, Hf at 1.6 Å"], "other_endings": [], "bonding": "shortest distance across 3.44 Å (Se–S, the film's atom first); contacts within 1.17 times their covalent radii and 0.7 Å of both atoms' shortest: none", "structure": {"cell_A": [[6.761, 0.0, 0.0], [0.0, 7.187, 0.0], [0.0, 0.0, 56.0]], "symbols": "Cd Cd S S Cd Cd S S Cd Cd S S Cd Cd S S Cd Cd S S Cd Cd S S Cd Cd S S Cd Cd S S Cd Cd S S Se Hf Se Se Hf Se Se Hf Se Se Hf Se Se Hf Se Se Hf Se Se Hf Se Se Hf Se Se Hf Se Se Hf Se Se Hf Se Se Hf Se Se Hf Se Se Hf Se Se Hf Se Se Hf Se", "substrate_atoms": 36, "positions_from_the_learned_potential_A": [[6.43, 4.38, 7.85], [3.05, 2.8, 7.85], [4.12, 4.92, 7.23], [0.74, 2.27, 7.23], [6.75, 1.17, 9.35], [3.37, 6.02, 9.36], [4.19, 1.24, 9.45], [0.81, 5.95, 9.45], [6.74, 4.77, 11.55], [3.36, 2.42, 11.55], [4.19, 4.81, 11.48], [0.81, 2.37, 11.47], [0.0, 1.2, 13.57], [3.38, 5.99, 13.57], [4.22, 1.2, 13.57], [0.84, 5.99, 13.57], [0.0, 4.79, 15.65], [3.38, 2.4, 15.65], [4.22, 4.79, 15.65], [0.84, 2.4, 15.65], [0.0, 1.2, 17.72], [3.38, 5.99, 17.72], [4.22, 1.2, 17.72], [0.84, 5.99, 17.72], [0.0, 4.77, 19.77], [3.38, 2.41, 19.77], [4.21, 4.81, 19.8], [0.83, 2.38, 19.8], [0.01, 1.16, 21.9], [3.39, 6.02, 21.9], [4.21, 1.24, 21.86], [0.82, 5.94, 21.87], [6.5, 4.41, 23.56], [3.13, 2.77, 23.55], [4.16, 4.94, 24.0], [0.79, 2.25, 24.0], [3.87, 4.51, 48.77], [5.04, 2.71, 47.21], [2.83, 2.72, 45.66], [4.03, 4.51, 42.54], [5.18, 2.71, 40.98], [2.97, 2.71, 39.42], [4.03, 4.51, 36.32], [5.18, 2.71, 34.76], [2.97, 2.71, 33.2], [4.17, 4.5, 30.08], [5.36, 2.7, 28.53], [3.13, 2.7, 26.97], [3.87, 0.92, 48.77], [5.04, 6.31, 47.21], [2.83, 6.31, 45.66], [4.03, 0.92, 42.54], [5.18, 6.3, 40.98], [2.97, 6.3, 39.42], [4.03, 0.92, 36.32], [5.18, 6.3, 34.76], [2.97, 6.3, 33.2], [4.17, 0.92, 30.09], [5.33, 6.3, 28.55], [3.12, 6.31, 26.99], [0.49, 6.31, 48.77], [1.66, 4.51, 47.21], [6.21, 4.51, 45.66], [0.65, 6.31, 42.54], [1.8, 4.51, 40.98], [6.35, 4.51, 39.42], [0.65, 6.31, 36.32], [1.8, 4.51, 34.76], [6.35, 4.51, 33.2], [0.79, 6.29, 30.09], [1.97, 4.51, 28.52], [6.51, 4.52, 26.97], [0.49, 2.72, 48.77], [1.66, 0.92, 47.21], [6.21, 0.92, 45.66], [0.65, 2.71, 42.54], [1.8, 0.91, 40.98], [6.35, 0.91, 39.42], [0.65, 2.71, 36.32], [1.8, 0.91, 34.76], [6.35, 0.91, 33.2], [0.79, 2.72, 30.09], [1.95, 0.91, 28.55], [6.5, 0.91, 27.0]], "relaxed_positions_A": [[6.43, 4.38, 7.85], [3.05, 2.8, 7.85], [4.12, 4.92, 7.23], [0.74, 2.27, 7.23], [6.75, 1.17, 9.35], [3.37, 6.02, 9.36], [4.19, 1.24, 9.45], [0.81, 5.95, 9.45], [6.74, 4.77, 11.55], [3.36, 2.42, 11.55], [4.19, 4.81, 11.48], [0.81, 2.37, 11.47], [0.0, 1.2, 13.57], [3.38, 5.99, 13.57], [4.22, 1.2, 13.57], [0.84, 5.99, 13.57], [0.0, 4.79, 15.65], [3.38, 2.4, 15.65], [4.22, 4.79, 15.65], [0.84, 2.4, 15.65], [0.0, 1.2, 17.72], [3.38, 5.99, 17.72], [4.22, 1.2, 17.72], [0.84, 5.99, 17.72], [-0.0, 4.78, 19.77], [3.38, 2.41, 19.76], [4.22, 4.81, 19.8], [0.83, 2.38, 19.8], [0.01, 1.16, 21.89], [3.39, 6.02, 21.89], [4.22, 1.24, 21.86], [0.84, 5.95, 21.86], [6.51, 4.42, 23.54], [3.14, 2.77, 23.53], [4.17, 4.94, 24.01], [0.79, 2.25, 24.01], [3.89, 4.51, 48.77], [5.05, 2.71, 47.21], [2.84, 2.72, 45.66], [4.04, 4.51, 42.54], [5.2, 2.71, 40.98], [2.98, 2.71, 39.42], [4.04, 4.51, 36.32], [5.2, 2.71, 34.76], [2.98, 2.71, 33.2], [4.17, 4.5, 30.11], [5.34, 2.7, 28.54], [3.11, 2.7, 26.98], [3.89, 0.92, 48.77], [5.05, 6.31, 47.21], [2.84, 6.31, 45.66], [4.04, 0.92, 42.54], [5.2, 6.3, 40.98], [2.98, 6.3, 39.42], [4.04, 0.92, 36.32], [5.2, 6.3, 34.76], [2.98, 6.3, 33.2], [4.16, 0.92, 30.11], [5.31, 6.31, 28.55], [3.1, 6.31, 26.99], [0.5, 6.31, 48.77], [1.67, 4.51, 47.21], [6.22, 4.51, 45.66], [0.66, 6.31, 42.54], [1.82, 4.51, 40.98], [6.36, 4.51, 39.42], [0.66, 6.31, 36.32], [1.82, 4.51, 34.76], [6.36, 4.51, 33.2], [0.78, 6.29, 30.11], [1.96, 4.51, 28.54], [6.49, 4.51, 26.98], [0.5, 2.72, 48.77], [1.67, 0.92, 47.21], [6.22, 0.92, 45.66], [0.66, 2.71, 42.54], [1.82, 0.91, 40.98], [6.36, 0.91, 39.42], [0.66, 2.71, 36.32], [1.82, 0.91, 34.76], [6.36, 0.91, 33.2], [0.79, 2.72, 30.11], [1.93, 0.91, 28.56], [6.48, 0.9, 26.99]], "largest_force_eV_per_A": 0.018}, "run_times": ["structure search with the learned potential PET-MAD and D3 (84 atoms): 158 s on 16 vCPUs (AMD EPYC).", "r²SCAN+rVV10 potentials and edges of a bulk crystal in our DFT code, 2 runs (3 to 4 atoms): 3 to 5 s each on 16 vCPUs (AMD EPYC, Intel Xeon).", "HSE06 band edges of a bulk crystal in our DFT code, 2 runs (3 to 4 atoms): 6 to 23 s each on 16 vCPUs (AMD EPYC, Intel Xeon).", "r²SCAN+rVV10 relaxation of a slab in our DFT code, 3 runs (36 to 84 atoms): 16 to 125 s each on 16 vCPUs (AMD EPYC).", "r²SCAN+rVV10 single point of a slab in our DFT code, 3 runs (36 to 84 atoms): 54 to 140 s each on 16 vCPUs (AMD EPYC, Intel Xeon)."]}